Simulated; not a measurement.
{"material": "Pm-3m YAg(111) on R-3 CaPdF₆(01-12)", "family": "metals on semiconductors and insulators", "design": {"substrate": "CaPdF6", "film": "YAg", "fit": 1}, "method": "Our DFT code. r²SCAN+rVV10 with PAW at 480 eV and a dipole correction, on two stoichiometric slabs that meet at one interface, in vacuum. A metal's slab is about 12 Å thick, and another's about 18 to 22 Å, or less in the densest crystals. The learned potential PET-MAD, with D3, thins the strained film, relaxes each slab's far face, and searches the placings of a few stored endings. It moves a magnetic metal, and some other magnets, only as a whole, and those thin as a usual metal does. For up to three pairs of endings, DFT then relaxes up to 6 Å on each side of the interface, with the rest of the film rigid, and the same atoms of each slab alone. The values are those of the pair with the highest work of separation less the cost of its two cuts, which is the potential's less what the bare slabs gain in DFT. Band edges are the unstrained bulk crystals' in HSE06, plus spin–orbit shifts from r²SCAN in VASP where an element is as heavy as Cu (in a magnet, only with Se, Br, Te or I). They are lined up by the atoms' potentials in each slab's middle, and followed to the interface along any field there. Where a metal's carriers enter r²SCAN's own bands, they are read just behind the relaxed atoms. The crystals were relaxed once beforehand in VASP's r²SCAN+rVV10, and PET-MAD ranked their faces.", "check_against_measurements": {"summary": "The barriers were compared with published measurements on 249 pairs, whatever face was measured and with a pair's two barriers related by its measured gap, and were 0.45 eV off for electrons and 0.53 for holes (root mean square), with the largest misses on wide gaps. Their differences between two substrates under one metal beat predicting none, though for electrons only narrowly without the gaps of over 5 eV, but those between two metals on one substrate didn't: they were 0.44 eV off against 0.38, though 70% of those measured at 0.2 eV or more had the right sign. The works were compared with those of 62 pairs, mostly from liquid drops on ceramics or glass and then raised by 28% (the median by which the solid metals' calculated surface energies exceed their liquids' measured surface tensions), and were 0.76 J/m² too high on average, most of all on nitrides, SiC and diamond, and their differences were worse than predicting none (1.04 against 0.54 J/m²). The dipole is unchecked. Where two metals' barriers were calculated to differ by 0.65 eV or more, the measured difference was typically a third of that, so a ranking of metals is the calculation's, and may not hold in real contacts. The 25 electron barriers that were calculated at 0.6 eV or less, with 1.5 eV or more for holes, were 0.5 eV too low on average. About a fifth of the library was added after this comparison: most of its magnets, ordered alloys and semimetals, every crystal of over 24 atoms, and those with Pr, Nd or a noble gas. Eleven electron barriers with those metals, seven of them Cr's, were then 0.77 eV off, or 0.43 without Cr on BN, which was 2.2 eV too low. Three more were stopped unfinished.", "properties": {"electron barrier": {"bar": "missed, with an error in a change of substrate of 0.63 eV, against a bar of 0.40 and 1.31 for predicting no change", "least_change_taken_as_resolved": "0.65 eV"}, "hole barrier": {"bar": "missed, with an error in a change of substrate of 0.80 eV, against a bar of 0.40 and 1.71 for predicting no change", "least_change_taken_as_resolved": "0.8 eV"}}, "failed": {"a barrier's change between two metals on one substrate": "an error of 0.44 eV, against a bar of 0.40 and 0.38 for predicting no change", "work of separation": "an error in a change of 1.04 J/m², against a bar of 0.45 and 0.54 for predicting no change"}}, "known_limit": "Against measurements of liquid metals on crystals with a gap, this method's works of separation did worse than predicting no change. They are those of ideal, clean faces, and can be many times the measured ones, above all on diamond, SiC and nitrides. Our DFT code often warns that a k-mesh, which is shifted off Γ, lacks the crystal's symmetry. For 107 bulk crystals with that warning, the HSE06 gaps were within 0.1 eV of VASP's. Its effect on the slabs is untested.", "no_result": "In the learned potential PET-MAD the two crystals' atoms mix at once, so the search found no abrupt interface.", "run_times": ["HSE06 band edges of a bulk crystal in our DFT code (8 atoms): 24 s on 16 vCPUs (AMD EPYC).", "r²SCAN+rVV10 potentials and edges of a bulk crystal in our DFT code (8 atoms): 11 s on 16 vCPUs (Intel Xeon)."]}